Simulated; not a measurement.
{"material": "I-42d ZnSnSb₂(110) on Cmcm MgTi₂O₅(001)", "family": "junctions of semiconductors and insulators", "design": {"substrate": "MgTi2O5", "film": "ZnSnSb2", "fit": 1}, "method": "One abrupt interface between two stoichiometric slabs in vacuum, at 0 K, with the film strained to the substrate. Indices are on the axes of each space group's standard setting. Each crystal was relaxed beforehand in r²SCAN+rVV10 in VASP. The learned potential PET-MAD ranked its faces and endings, and with D3 chose the arrangement, and but for magnetic metals and some other magnets set the film's thinning and inner displacements and each slab's far face, which DFT holds as they are. r²SCAN+rVV10 in our DFT code (PAW, 480 eV, dipole correction) relaxed up to 6 Å on each side of the interface, and the same atoms of each slab alone, for up to three pairs of endings. The values are those of the pair with the highest work of separation less the cost of its two cuts, which is the potential's less what the bare slabs gain in DFT. Band edges are those of the unstrained bulk crystals in HSE06, plus any spin–orbit shift from r²SCAN in VASP, lined up by the atoms' potentials in each slab's middle, and followed to the interface along any field there.", "check_against_measurements": {"summary": "The valence offsets were compared with published measurements on 103 pairs, whatever face was measured, and the conduction offsets on 40, many of them derived from measured gaps. They were 0.91 and 0.93 eV off (root mean square). Half of the valence offsets were within 0.38 eV, but 19 missed by over 1 eV, and the worst by 3.9 eV. Sorted afterwards, those with a face that is said to be made neutral by a partly filled plane, or with a warning of a field, did no better than predicting no change, and those with a gap of over 6 eV were about 1.2 eV off. The work and the dipole are unchecked. About a fifth of the library was added after this comparison: most of its magnets, ordered alloys and semimetals, every crystal of over 24 atoms, and those with Pr, Nd or a noble gas.", "properties": {"valence offset": {"bar": "missed, with a mean error in a change of 0.92 eV, against a bar of 0.35 and 1.76 for predicting no change", "least_change_taken_as_resolved": "0.95 eV"}, "conduction offset": {"bar": "missed, with a mean error in a change of 0.70 eV, against a bar of 0.35 and 1.42 for predicting no change", "least_change_taken_as_resolved": "0.95 eV"}}}, "known_limit": "Our DFT code often warns that a k-mesh, which is shifted off Γ, lacks the crystal's symmetry. For 107 bulk crystals with that warning, the HSE06 gaps were within 0.1 eV of VASP's. Its effect on the slabs is untested.", "warnings": ["Nothing tests how far the two crystals would react in time, or whether this interface could be grown. Other faces, endings or oxygen contents can give very different values."], "caution": "Some of these results are doubtful; see the notes after them.", "substrate": {"formula": "MgTi2O5", "space_group": "Cmcm", "lattice_lengths_A": [3.732, 9.705, 9.969], "face": "(001)", "cells_in_the_ending": 1, "outer_planes_before_relaxing": "MgO, O at 1.4 Å, TiO at 1.8 Å", "on_the_relaxed_bare_face": "each element's outermost atom lies at a depth of 0.0 Å for O, 0.1 Å for Mg and 1.7 Å for Ti", "hse06_gap_eV": 4.45, "r2scan_rvv10_gap_without_spin_orbit_coupling_eV": 3.23, "spin_orbit_coupling_included": false, "bare_ionisation_energy_eV": 6.24, "bare_electron_affinity_eV": 1.79}, "film": {"formula": "ZnSnSb2", "space_group": "I-42d", "lattice_lengths_A": [6.287, 6.287, 12.616], "face": "(110)", "cells_in_the_ending": 1, "outer_planes_before_relaxing": "ZnSnSb₂, ZnSnSb₂ at 2.3 Å", "on_the_relaxed_bare_face": "each element's outermost atom lies at a depth of 0.0 Å for Sb, 0.8 Å for Sn and 0.9 Å for Zn", "note": "The lattice lengths are the unstrained crystal's, and the bare levels the strained film's.", "hse06_gap_eV": 0.36, "r2scan_rvv10_gap_without_spin_orbit_coupling_eV": 0.23, "spin_orbit_coupling_included": true, "bare_ionisation_energy_eV": 4.55, "bare_electron_affinity_eV": 4.19}, "fit": "2 cells of ZnSnSb₂(110) on 6 of MgTi₂O₅(001), with [1-1-1] along [100], in 108.6 Å² and 272 atoms; the film is strained by +1.1% and −4.2% in the plane and +1.0% along its normal", "values": {"valence_offset_eV": 3.04, "conduction_offset_eV": -1.05, "work_of_separation_J_per_m2": 0.38, "shortest_distance_across_A": 2.05, "interface_dipole_eV": 1.34, "alignment": "straddling (type I), with the lower conduction edge in ZnSnSb₂ and the higher valence edge in ZnSnSb₂"}, "standard_errors": {}, "definitions": {"valence_offset_eV": "The film's valence edge less the substrate's.", "conduction_offset_eV": "The film's conduction edge less the substrate's.", "work_of_separation_J_per_m2": "The energy to part the interface into two relaxed slabs, with the film still strained.", "shortest_distance_across_A": "The shortest distance between an atom of the substrate and one of the film.", "interface_dipole_eV": "How far joining raises the film's levels against the substrate's, from where a common vacuum level puts them."}, "search": ["the learned potential PET-MAD, with D3's dispersion, relaxed 32 placings of 2 pairs of endings, and has a work of separation of 0.36 J/m² for this one", "MgTi₂O₅ ends, before relaxing and in one cell of its face, in MgO, O at 1.4 Å, TiO at 1.8 Å", "ZnSnSb₂ ends, before relaxing and in one cell of its face, in ZnSnSb₂, ZnSnSb₂ at 2.3 Å"], "other_endings": ["in the same DFT with MgTi₂O₅ ending in O, TiO at 0.5 Å, TiO at 1.8 Å, O at 2.3 Å, which ranks 0.08 J/m² behind: valence offset +3.83 eV, conduction offset −0.26 eV, dipole +0.31 eV and work of separation 0.30 J/m², with a bare ionisation energy of 8.08 eV for MgTi₂O₅ and Zn–O nearest across (its joined cell's furthest atom, of Zn, moved 0.96 Å; less sure, for the start of a reaction or of mixing)"], "bonding": "shortest distance across 2.05 Å (Sn–O, the film's atom first); contacts within 1.17 times their covalent radii and 0.7 Å of both atoms' shortest: Sn–O 0.9 per nm² at 2.05 Å, Sb–Mg 1.8 per nm² at 2.91–2.99 Å", "structure": {"cell_A": [[-7.463, 0.0, 0.0], [-1.866, -14.558, 0.0], [0.0, 0.0, 56.0]], "symbols": "O Ti O O Ti O Mg O O Ti O O Ti O Mg O O Ti O O Ti O Mg O O Ti O O Ti O Mg O O Ti O O Ti O Mg O O Ti O O Ti O Mg O O Ti O O Ti O Mg O O Ti O O Ti O Mg O O Ti O O Ti O Mg O O Ti O O Ti O Mg O O Ti O O Ti O Mg O O Ti O O Ti O Mg O O Ti O O Ti O Mg O O Ti O O Ti O Mg O O Ti O O Ti O Mg O O Ti O O Ti O Mg O O Ti O O Ti O Mg O O Ti O O Ti O Mg O O Ti O O Ti O Mg O O Ti O O Ti O Mg O O Ti O O Ti O Mg O O Ti O O Ti O Mg O O Ti O O Ti O Mg O O Ti O O Ti O Mg O Sb Zn Sn Sb Sb Zn Sn Sb Sb Zn Sn Sb Sb Zn Sn Sb Sb Zn Sn Sb Sb Zn Sn Sb Sb Zn Sn Sb Sb Zn Sn Sb Sb Zn Sn Sb Sb Zn Sn Sb Sb Zn Sn Sb Sb Zn Sn Sb Sb Zn Sn Sb Sb Zn Sn Sb Sb Zn Sn Sb Sb Zn Sn Sb Sb Zn Sn Sb Sb Zn Sn Sb Sb Zn Sn Sb Sb Zn Sn Sb", "substrate_atoms": 192, "positions_from_the_learned_potential_A": [[-5.6, -5.28, 7.13], [-3.73, -8.48, 7.78], [-5.6, -7.93, 7.61], [-3.73, -6.67, 8.87], [-5.6, -6.22, 8.8], [-3.73, -9.28, 9.42], [-3.73, -7.78, 10.78], [-5.6, -6.96, 10.73], [-3.73, -9.25, 12.1], [-5.6, -6.15, 12.57], [-3.73, -6.66, 12.61], [-5.6, -7.9, 13.86], [-3.73, -8.41, 13.9], [-5.6, -5.31, 14.37], [-5.6, -6.76, 15.73], [-3.73, -7.59, 15.73], [-5.6, -5.31, 17.09], [-3.73, -8.41, 17.55], [-5.6, -7.9, 17.6], [-3.73, -6.66, 18.84], [-5.6, -6.15, 18.89], [-3.73, -9.25, 19.35], [-3.76, -7.82, 20.72], [-5.59, -6.95, 20.71], [-3.73, -9.27, 22.06], [-5.59, -6.09, 22.53], [-3.73, -6.63, 22.56], [-5.59, -7.92, 23.73], [-3.74, -8.4, 23.91], [-5.6, -5.28, 24.41], [-5.6, -6.88, 25.49], [-3.74, -7.47, 25.55], [-3.73, -0.43, 7.13], [-1.87, -3.63, 7.78], [-3.73, -3.08, 7.61], [-1.87, -1.82, 8.87], [-3.73, -1.37, 8.8], [-1.87, -4.43, 9.42], [-1.87, -2.92, 10.78], [-3.73, -2.11, 10.73], [-1.87, -4.4, 12.1], [-3.73, -1.29, 12.57], [-1.87, -1.81, 12.61], [-3.73, -3.04, 13.86], [-1.87, -3.56, 13.9], [-3.73, -0.46, 14.37], [-3.73, -1.91, 15.73], [-1.87, -2.74, 15.73], [-3.73, -0.46, 17.09], [-1.87, -3.56, 17.55], [-3.73, -3.04, 17.6], [-1.87, -1.81, 18.84], [-3.73, -1.29, 18.89], [-1.87, -4.4, 19.35], [-1.87, -2.91, 20.69], [-3.75, -2.11, 20.73], [-1.86, -4.44, 22.02], [-3.73, -1.24, 22.58], [-1.87, -1.82, 22.56], [-3.64, -3.07, 23.95], [-1.87, -3.67, 23.67], [-3.66, -0.42, 24.4], [-3.72, -1.9, 25.65], [-1.98, -2.43, 26.43], [-3.73, -10.13, 7.13], [-1.87, -13.34, 7.78], [-3.73, -12.79, 7.61], [-1.87, -11.53, 8.87], [-3.73, -11.08, 8.8], [-1.87, -14.13, 9.42], [-1.87, -12.63, 10.78], [-3.73, -11.81, 10.73], [-1.87, -14.1, 12.1], [-3.73, -11.0, 12.57], [-1.87, -11.51, 12.61], [-3.73, -12.75, 13.86], [-1.87, -13.26, 13.9], [-3.73, -10.16, 14.37], [-3.73, -11.61, 15.73], [-1.87, -12.44, 15.73], [-3.73, -10.16, 17.09], [-1.87, -13.26, 17.55], [-3.73, -12.75, 17.6], [-1.87, -11.51, 18.84], [-3.73, -11.0, 18.89], [-1.87, -14.1, 19.35], [-1.87, -12.67, 20.74], [-3.73, -11.83, 20.71], [-1.85, -14.14, 22.1], [-3.72, -10.99, 22.53], [-1.86, -11.51, 22.59], [-3.72, -12.74, 23.79], [-1.88, -13.23, 23.99], [-3.71, -10.14, 24.38], [-3.71, -11.6, 25.65], [-1.88, -12.35, 25.64], [-1.87, -5.28, 7.13], [-7.46, -8.48, 7.78], [-1.87, -7.93, 7.61], [-7.46, -6.67, 8.87], [-1.87, -6.22, 8.8], [-7.46, -9.28, 9.42], [-7.46, -7.78, 10.78], [-1.87, -6.96, 10.73], [-7.46, -9.25, 12.1], [-1.87, -6.15, 12.57], [-7.46, -6.66, 12.61], [-1.87, -7.9, 13.86], [-7.46, -8.41, 13.9], [-1.87, -5.31, 14.37], [-1.87, -6.76, 15.73], [-7.46, -7.59, 15.73], [-1.87, -5.31, 17.09], [-7.46, -8.41, 17.55], [-1.87, -7.9, 17.6], [-7.46, -6.66, 18.84], [-1.87, -6.15, 18.89], [-7.46, -9.25, 19.35], [-7.43, -7.82, 20.72], [-1.86, -7.01, 20.72], [-7.45, -9.28, 22.05], [-1.86, -6.26, 22.51], [-7.45, -6.64, 22.56], [-1.86, -7.9, 23.73], [-7.44, -8.42, 23.91], [-1.86, -5.32, 24.36], [-1.83, -6.88, 25.56], [-7.43, -7.54, 25.55], [-7.46, -0.43, 7.13], [-5.6, -3.63, 7.78], [-7.46, -3.08, 7.61], [-5.6, -1.82, 8.87], [-7.46, -1.37, 8.8], [-5.6, -4.43, 9.42], [-5.6, -2.92, 10.78], [-7.46, -2.11, 10.73], [-5.6, -4.4, 12.1], [-7.46, -1.29, 12.57], [-5.6, -1.81, 12.61], [-7.46, -3.04, 13.86], [-5.6, -3.56, 13.9], [-7.46, -0.46, 14.37], [-7.46, -1.91, 15.73], [-5.6, -2.74, 15.73], [-7.46, -0.46, 17.09], [-5.6, -3.56, 17.55], [-7.46, -3.04, 17.6], [-5.6, -1.81, 18.84], [-7.46, -1.29, 18.89], [-5.6, -4.4, 19.35], [-5.6, -2.95, 20.74], [-7.45, -2.11, 20.73], [-5.6, -4.38, 22.11], [-7.47, -1.26, 22.59], [-5.6, -1.82, 22.69], [-7.58, -3.08, 24.0], [-5.6, -3.49, 24.01], [-0.09, -0.45, 24.44], [-7.52, -1.95, 25.71], [-5.58, -2.53, 25.56], [-7.46, -10.13, 7.13], [-5.6, -13.34, 7.78], [-7.46, -12.79, 7.61], [-5.6, -11.53, 8.87], [-7.46, -11.08, 8.8], [-5.6, -14.13, 9.42], [-5.6, -12.63, 10.78], [-7.46, -11.81, 10.73], [-5.6, -14.1, 12.1], [-7.46, -11.0, 12.57], [-5.6, -11.51, 12.61], [-7.46, -12.75, 13.86], [-5.6, -13.26, 13.9], [-7.46, -10.16, 14.37], [-7.46, -11.61, 15.73], [-5.6, -12.44, 15.73], [-7.46, -10.16, 17.09], [-5.6, -13.26, 17.55], [-7.46, -12.75, 17.6], [-5.6, -11.51, 18.84], [-7.46, -11.0, 18.89], [-5.6, -14.1, 19.35], [-5.6, -12.66, 20.73], [-7.46, -11.84, 20.71], [-5.62, -14.13, 22.07], [-7.47, -11.0, 22.52], [-5.6, -11.51, 22.59], [-7.48, -12.78, 23.8], [-5.59, -13.19, 23.95], [-7.48, -10.16, 24.37], [-7.49, -11.66, 25.58], [-5.59, -12.27, 25.56], [-3.04, -2.49, 48.82], [-5.3, -3.59, 48.03], [-7.57, -7.1, 48.03], [-5.22, -6.03, 48.87], [-6.83, -2.22, 46.43], [-4.37, -6.86, 46.5], [-1.94, -3.28, 46.34], [-1.89, -6.1, 46.16], [-5.54, -6.09, 44.23], [-8.0, -6.91, 44.08], [-5.67, -3.27, 44.09], [-3.1, -2.24, 43.96], [-1.69, -5.88, 41.96], [-1.94, -3.27, 41.85], [-4.27, -6.91, 41.84], [-6.96, -2.44, 41.72], [-3.23, -2.45, 39.72], [-5.66, -3.27, 39.59], [-8.0, -6.91, 39.6], [-5.43, -5.88, 39.47], [-6.82, -2.24, 37.47], [-4.27, -6.91, 37.36], [-1.94, -3.27, 37.35], [-1.83, -6.08, 37.23], [-5.56, -6.09, 35.23], [-8.0, -6.91, 35.1], [-5.67, -3.27, 35.11], [-3.1, -2.24, 34.98], [-1.69, -5.9, 32.98], [-1.92, -3.29, 32.85], [-4.27, -6.91, 32.86], [-6.94, -2.45, 32.75], [-3.18, -2.44, 30.73], [-5.61, -3.31, 30.64], [-8.01, -6.94, 30.6], [-5.42, -5.93, 30.48], [-6.6, -2.28, 28.53], [-3.92, -7.34, 28.82], [-1.72, -3.13, 28.34], [-1.79, -5.95, 28.28], [-7.7, -9.77, 48.82], [-2.5, -10.87, 48.03], [-4.77, -14.38, 48.03], [-2.42, -13.31, 48.87], [-4.03, -9.5, 46.43], [-9.03, -14.14, 46.5], [-6.61, -10.56, 46.34], [-6.56, -13.37, 46.16], [-2.75, -13.37, 44.23], [-5.2, -14.19, 44.08], [-2.87, -10.55, 44.09], [-7.76, -9.52, 43.96], [-6.36, -13.16, 41.96], [-6.6, -10.55, 41.85], [-8.93, -14.19, 41.84], [-4.16, -9.72, 41.72], [-7.89, -9.73, 39.72], [-2.87, -10.55, 39.59], [-5.2, -14.19, 39.6], [-2.63, -13.16, 39.47], [-4.03, -9.52, 37.47], [-8.93, -14.19, 37.36], [-6.6, -10.55, 37.35], [-6.49, -13.36, 37.23], [-2.76, -13.36, 35.23], [-5.2, -14.19, 35.1], [-2.87, -10.55, 35.11], [-7.76, -9.52, 34.98], [-6.38, -13.14, 33.04], [-6.63, -10.54, 32.86], [-8.94, -14.18, 32.86], [-4.18, -9.72, 32.75], [-7.88, -9.77, 30.7], [-2.92, -10.42, 30.55], [-5.26, -14.2, 30.68], [-2.71, -13.06, 30.59], [-3.9, -9.83, 28.22], [-8.55, -14.33, 29.03], [-6.56, -10.64, 28.34], [-6.24, -13.49, 28.18]], "relaxed_positions_A": [[-5.6, -5.28, 7.13], [-3.73, -8.48, 7.78], [-5.6, -7.93, 7.61], [-3.73, -6.67, 8.87], [-5.6, -6.22, 8.8], [-3.73, -9.28, 9.42], [-3.73, -7.78, 10.78], [-5.6, -6.96, 10.73], [-3.73, -9.25, 12.1], [-5.6, -6.15, 12.57], [-3.73, -6.66, 12.61], [-5.6, -7.9, 13.86], [-3.73, -8.41, 13.9], [-5.6, -5.31, 14.37], [-5.6, -6.76, 15.73], [-3.73, -7.59, 15.73], [-5.6, -5.31, 17.09], [-3.73, -8.41, 17.55], [-5.6, -7.9, 17.6], [-3.73, -6.66, 18.84], [-5.6, -6.15, 18.89], [-3.73, -9.25, 19.35], [-3.75, -7.82, 20.72], [-5.59, -6.95, 20.71], [-3.73, -9.27, 22.07], [-5.59, -6.11, 22.53], [-3.73, -6.64, 22.57], [-5.59, -7.93, 23.75], [-3.74, -8.41, 23.91], [-5.6, -5.29, 24.41], [-5.59, -6.88, 25.51], [-3.73, -7.49, 25.57], [-3.73, -0.43, 7.13], [-1.87, -3.63, 7.78], [-3.73, -3.08, 7.61], [-1.87, -1.82, 8.87], [-3.73, -1.37, 8.8], [-1.87, -4.43, 9.42], [-1.87, -2.92, 10.78], [-3.73, -2.11, 10.73], [-1.87, -4.4, 12.1], [-3.73, -1.29, 12.57], [-1.87, -1.81, 12.61], [-3.73, -3.04, 13.86], [-1.87, -3.56, 13.9], [-3.73, -0.46, 14.37], [-3.73, -1.91, 15.73], [-1.87, -2.74, 15.73], [-3.73, -0.46, 17.09], [-1.87, -3.56, 17.55], [-3.73, -3.04, 17.6], [-1.87, -1.81, 18.84], [-3.73, -1.29, 18.89], [-1.87, -4.4, 19.35], [-1.87, -2.91, 20.68], [-3.75, -2.1, 20.73], [-1.86, -4.45, 22.0], [-3.73, -1.26, 22.56], [-1.87, -1.82, 22.55], [-3.64, -3.07, 23.92], [-1.87, -3.67, 23.64], [-3.67, -0.43, 24.41], [-3.72, -1.94, 25.62], [-1.97, -2.38, 26.43], [-3.73, -10.13, 7.13], [-1.87, -13.34, 7.78], [-3.73, -12.79, 7.61], [-1.87, -11.53, 8.87], [-3.73, -11.08, 8.8], [-1.87, -14.13, 9.42], [-1.87, -12.63, 10.78], [-3.73, -11.81, 10.73], [-1.87, -14.1, 12.1], [-3.73, -11.0, 12.57], [-1.87, -11.51, 12.61], [-3.73, -12.75, 13.86], [-1.87, -13.26, 13.9], [-3.73, -10.16, 14.37], [-3.73, -11.61, 15.73], [-1.87, -12.44, 15.73], [-3.73, -10.16, 17.09], [-1.87, -13.26, 17.55], [-3.73, -12.75, 17.6], [-1.87, -11.51, 18.84], [-3.73, -11.0, 18.89], [-1.87, -14.1, 19.35], [-1.87, -12.66, 20.74], [-3.73, -11.82, 20.71], [-1.86, -14.13, 22.09], [-3.73, -10.99, 22.53], [-1.87, -11.52, 22.59], [-3.73, -12.75, 23.78], [-1.89, -13.24, 23.96], [-3.71, -10.15, 24.39], [-3.72, -11.65, 25.61], [-1.87, -12.36, 25.63], [-1.87, -5.28, 7.13], [-7.46, -8.48, 7.78], [-1.87, -7.93, 7.61], [-7.46, -6.67, 8.87], [-1.87, -6.22, 8.8], [-7.46, -9.28, 9.42], [-7.46, -7.78, 10.78], [-1.87, -6.96, 10.73], [-7.46, -9.25, 12.1], [-1.87, -6.15, 12.57], [-7.46, -6.66, 12.61], [-1.87, -7.9, 13.86], [-7.46, -8.41, 13.9], [-1.87, -5.31, 14.37], [-1.87, -6.76, 15.73], [-7.46, -7.59, 15.73], [-1.87, -5.31, 17.09], [-7.46, -8.41, 17.55], [-1.87, -7.9, 17.6], [-7.46, -6.66, 18.84], [-1.87, -6.15, 18.89], [-7.46, -9.25, 19.35], [-7.44, -7.82, 20.72], [-1.86, -7.0, 20.72], [-7.45, -9.28, 22.07], [-1.86, -6.27, 22.52], [-7.45, -6.65, 22.57], [-1.85, -7.91, 23.74], [-7.44, -8.42, 23.92], [-1.86, -5.32, 24.35], [-1.83, -6.86, 25.57], [-7.43, -7.55, 25.57], [-7.46, -0.43, 7.13], [-5.6, -3.63, 7.78], [-7.46, -3.08, 7.61], [-5.6, -1.82, 8.87], [-7.46, -1.37, 8.8], [-5.6, -4.43, 9.42], [-5.6, -2.92, 10.78], [-7.46, -2.11, 10.73], [-5.6, -4.4, 12.1], [-7.46, -1.29, 12.57], [-5.6, -1.81, 12.61], [-7.46, -3.04, 13.86], [-5.6, -3.56, 13.9], [-7.46, -0.46, 14.37], [-7.46, -1.91, 15.73], [-5.6, -2.74, 15.73], [-7.46, -0.46, 17.09], [-5.6, -3.56, 17.55], [-7.46, -3.04, 17.6], [-5.6, -1.81, 18.84], [-7.46, -1.29, 18.89], [-5.6, -4.4, 19.35], [-5.6, -2.95, 20.73], [-7.45, -2.1, 20.73], [-5.6, -4.39, 22.1], [-7.47, -1.27, 22.57], [-5.6, -1.83, 22.67], [-7.57, -3.08, 23.96], [-5.61, -3.51, 23.98], [-0.08, -0.46, 24.42], [-7.51, -1.96, 25.68], [-5.58, -2.56, 25.53], [-7.46, -10.13, 7.13], [-5.6, -13.34, 7.78], [-7.46, -12.79, 7.61], [-5.6, -11.53, 8.87], [-7.46, -11.08, 8.8], [-5.6, -14.13, 9.42], [-5.6, -12.63, 10.78], [-7.46, -11.81, 10.73], [-5.6, -14.1, 12.1], [-7.46, -11.0, 12.57], [-5.6, -11.51, 12.61], [-7.46, -12.75, 13.86], [-5.6, -13.26, 13.9], [-7.46, -10.16, 14.37], [-7.46, -11.61, 15.73], [-5.6, -12.44, 15.73], [-7.46, -10.16, 17.09], [-5.6, -13.26, 17.55], [-7.46, -12.75, 17.6], [-5.6, -11.51, 18.84], [-7.46, -11.0, 18.89], [-5.6, -14.1, 19.35], [-5.6, -12.66, 20.73], [-7.47, -11.82, 20.71], [-5.62, -14.13, 22.08], [-7.47, -11.0, 22.52], [-5.6, -11.51, 22.59], [-7.47, -12.8, 23.79], [-5.59, -13.22, 23.93], [-7.48, -10.17, 24.39], [-7.49, -11.72, 25.53], [-5.6, -12.28, 25.56], [-3.07, -2.37, 48.9], [-5.33, -3.46, 48.1], [-7.6, -6.97, 48.11], [-5.25, -5.9, 48.94], [-6.86, -2.09, 46.5], [-4.4, -6.73, 46.57], [-1.98, -3.15, 46.41], [-1.92, -5.97, 46.23], [-5.58, -5.96, 44.3], [-8.03, -6.78, 44.15], [-5.7, -3.14, 44.16], [-3.13, -2.11, 44.03], [-1.73, -5.75, 42.03], [-1.97, -3.15, 41.92], [-4.3, -6.78, 41.91], [-6.99, -2.32, 41.79], [-3.26, -2.32, 39.79], [-5.7, -3.14, 39.66], [-8.04, -6.78, 39.67], [-5.46, -5.75, 39.55], [-6.86, -2.11, 37.54], [-4.3, -6.79, 37.43], [-1.97, -3.14, 37.42], [-1.86, -5.96, 37.3], [-5.59, -5.96, 35.3], [-8.03, -6.78, 35.17], [-5.7, -3.14, 35.18], [-3.13, -2.11, 35.06], [-1.69, -5.76, 33.03], [-1.94, -3.14, 32.92], [-4.29, -6.77, 32.95], [-6.96, -2.3, 32.82], [-3.19, -2.36, 30.74], [-5.66, -3.12, 30.73], [-8.03, -6.77, 30.65], [-5.44, -5.75, 30.59], [-6.49, -2.19, 28.49], [-3.92, -7.04, 28.94], [-1.66, -2.98, 28.38], [-1.74, -5.81, 28.28], [-7.74, -9.64, 48.9], [-2.53, -10.74, 48.1], [-4.81, -14.25, 48.11], [-2.45, -13.18, 48.94], [-4.07, -9.37, 46.5], [-9.07, -14.01, 46.57], [-6.64, -10.43, 46.41], [-6.59, -13.25, 46.23], [-2.78, -13.24, 44.3], [-5.23, -14.06, 44.15], [-2.9, -10.42, 44.16], [-7.79, -9.39, 44.03], [-6.39, -13.03, 42.03], [-6.63, -10.43, 41.92], [-8.97, -14.06, 41.91], [-4.19, -9.6, 41.79], [-7.92, -9.6, 39.79], [-2.9, -10.42, 39.66], [-5.24, -14.06, 39.67], [-2.66, -13.03, 39.55], [-4.06, -9.39, 37.54], [-8.97, -14.07, 37.43], [-6.63, -10.42, 37.42], [-6.53, -13.24, 37.3], [-2.79, -13.24, 35.3], [-5.23, -14.06, 35.17], [-2.9, -10.42, 35.18], [-7.79, -9.39, 35.06], [-6.38, -13.0, 33.1], [-6.64, -10.4, 32.93], [-8.95, -14.04, 32.95], [-4.18, -9.57, 32.78], [-8.02, -9.61, 30.78], [-3.07, -10.4, 30.52], [-5.25, -14.13, 30.8], [-2.69, -13.0, 30.62], [-3.82, -9.5, 28.09], [-8.54, -14.26, 29.06], [-6.12, -10.62, 28.98], [-6.21, -13.34, 28.27]], "largest_force_eV_per_A": 0.063}, "notes_on_the_results": {"warnings": ["r²SCAN all but closes ZnSnSb₂'s gap, so its edges are less sure."]}, "run_times": ["structure search with the learned potential PET-MAD and D3 (272 atoms): 827 s on 16 vCPUs (AMD EPYC).", "r²SCAN+rVV10 potentials and edges of a bulk crystal in our DFT code, 2 runs (8 to 16 atoms): 10 to 15 s each on 16 vCPUs (AMD EPYC, Intel Xeon).", "HSE06 band edges of a bulk crystal in our DFT code, 2 runs (8 to 16 atoms): 21 to 34 s each on 16 vCPUs (Intel Xeon).", "r²SCAN+rVV10 relaxation of a slab in our DFT code, 5 runs (80 to 272 atoms): 148 to 3,337 s each on 16 vCPUs (AMD EPYC).", "r²SCAN+rVV10 single point of a slab in our DFT code, 2 runs (272 atoms): 315 to 337 s each on 60 vCPUs (AMD EPYC, Intel Xeon).", "r²SCAN+rVV10 single point of a slab in our DFT code, 3 runs (80 to 192 atoms): 105 to 205 s each on 16 vCPUs (AMD EPYC, Intel Xeon)."]}